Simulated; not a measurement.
{"formula": "Y5In2Ge", "space_group": "I4/mcm", "property": "orbital make-up of the electronic states", "method": {"name": "r²SCAN, with Löwdin's projections of the states", "program": "our DFT code", "known_error": "In our tests on 61 crystals, our DFT code and VASP agreed within 0.05 eV on a centre and 1 point on a share nine times in ten, but another choice of orbitals often changes a share by 10 to 60% of itself, and typically moves a centre by 0.1 eV, or by 0.3 for an early metal's d and 0.7 for a metal's p."}, "notes": ["Our DFT code projects the states on free atoms' orbitals, made orthogonal by Löwdin's method, and our own script averages over energy, so counts and shares are approximate.", "A shell's centre is the mean energy of the middle 80% of its filled states, over all its element's atoms, and its marks are the means around their 10% and 90% points. Its count includes its share of the bonds, so a formally empty shell has one too.", "Energies are from the Fermi level, and states are counted down to −17 eV. A shell may have gaps between its marks, so its centre is a mean and needn't be a level. Weight in a distant band can pull a mark far out, and the centre too.", "Densities of states are of both spins, and are converged to about 5%, except beside narrow peaks and in dips. Those at the Fermi level are averaged over about 0.1 eV, so beside a steep edge they take in its tail.", "The rest of the states lies in shells that aren't named, such as most elements' outer s, or in no orbital, as between the atoms. Most metals' empty p shells aren't projected on, so their neighbours' counts and shares take in part of that weight.", "The d shell of Y is wide enough to take in part of the neighbours' states, so its weight in the filled states and at the Fermi level can be too high.", "These states are calculated without spin–orbit coupling, which would split In 5p."], "caution": "The crystal's structure or ground state is in some doubt; see the notes after the results.", "values": {"filled_shells": {"Y 4d": {"electrons_per_atom": 1.9, "centre_eV": -1.57, "lower_mark_eV": -5.0, "upper_mark_eV": -0.3}, "In 5s": {"electrons_per_atom": 1.1, "centre_eV": -5.91, "lower_mark_eV": -7.1, "upper_mark_eV": -3.3}, "In 5p": {"electrons_per_atom": 2.5, "centre_eV": -1.81, "lower_mark_eV": -4.4, "upper_mark_eV": -0.7}, "Ge 4s": {"electrons_per_atom": 1.4, "centre_eV": -8.28, "lower_mark_eV": -8.5, "upper_mark_eV": -7.0}, "Ge 4p": {"electrons_per_atom": 3.3, "centre_eV": -2.11, "lower_mark_eV": -3.3, "upper_mark_eV": -1.0}}, "states_at_the_fermi_level_per_eV_per_atom": 0.76, "mean_states_per_eV_per_atom_in_ranges_from_the_fermi_level": {"−1.5 to 0 eV": 0.82, "−0.3 to 0 eV": 0.55, "0 to 0.3 eV": 1.11, "0 to 1.5 eV": 0.91}, "shares_at_the_fermi_level_percent": {"Y 4d": 82, "In 5p": 8, "Ge 4p": 1, "In 5s": 1, "the rest": 7}, "states_at_the_fermi_level_per_eV_per_atom_of_its_element": {"Y 4d": 1.0, "In 5s": 0.015, "In 5p": 0.25, "Ge 4s": 0.005, "Ge 4p": 0.074}}, "structure": {"cell": {"a": 7.951, "c": 14.029}, "sites": [["Y", "4c", 0, 0, 0], ["Y", "16l", 0.1646, 0.6646, 0.1531], ["In", "8h", 0.3699, 0.8699, 0], ["Ge", "4a", 0, 0, 0.25]], "relaxed_in": "r²SCAN", "starting_structure": "a guess, made by putting other elements into a known structure and scaling its cell"}, "ground_state": {"method": "r²SCAN", "program": "our DFT code", "energy_above_hull_meV_per_atom": 105, "magnetic_order": "ferromagnetic", "kind_of_order_is_decided_in_this_method": false}, "notes_on_the_results": {"notes": ["Within 1.5 eV of the Fermi level the density of states, per eV and atom and averaged over about 0.1 eV, is highest (1.40) at +0.50 eV. It stays above half of that from −0.03 to +0.97 eV. Within 1.5 eV of the Fermi level it is lowest (0.25) at the upper end of that range.", "The remaining notes are on the crystal's structure and ground state.", "The magnetic order is undecided, since the lowest states are too close to rank with confidence. DFT often gives a metal weak moments that the real one lacks, so this one's may not be real."]}, "run_times": {"this_property": ["Our DFT code, r²SCAN single point with density of states, 2 runs (16 atoms, 5×5×5 k-mesh, 10×10×10 k-mesh for the density of states, spin-polarised): 2.3 to 2.4 min each on 16 vCPUs (Intel Xeon)."]}}